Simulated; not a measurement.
{"formula": "Zr4NbIn3", "space_group": "I4/mcm", "property": "magnetic ground state among collinear orders", "method": {"name": "r²SCAN", "program": "dft", "known_error": "On metals with no moment on V to Ni or in an f shell in our tests, it told rightly whether a magnet has a net moment or is an antiferromagnet in 4 of 7, gave moments to 7 of 18 that have no magnetic order, and made weak magnets' moments several times too large. Its competing phases and elements may have used any of our builds. Put on one zero, their energies agreed within 0.13 meV per atom in nine of ten, but about one magnetic run in fifty ended in another state."}, "notes": ["The moments are spins alone, and a site's is that within a sphere whose radius is about 0.4 of its atom's shortest bond.", "r²SCAN can give a metal moments that are too large, or that the real one lacks, and can choose the wrong order."], "caution": "Some of these results are doubtful; see the notes after them.", "values": {"magnetic_order": "antiferromagnetic", "kind_of_order_is_decided_in_this_method": true, "net_moment_μB_per_formula_unit": 0.0, "site_moments_μB": {"Zr": [0.46, -0.46], "Nb": [0.2, -0.2]}, "list_of_orders": [{"order": "the ground state's order (spins opposed in none of the Nb–Nb pairs at 2.78 Å, none of the Zr–Zr pairs at 3.08 Å, all of the Nb–Zr pairs at 3.48 Å, all of the Zr–Zr pairs at 3.66 Å and all at 5.66 Å)", "energy_meV_per_magnetic_atom": -4.9}, {"order": "Nb opposed to Zr (spins opposed in none of the Nb–Nb pairs at 2.78 Å, none of the Zr–Zr pairs at 3.08 Å, all of the Nb–Zr pairs at 3.48 Å, none of the Zr–Zr pairs at 3.66 Å and none at 5.66 Å)", "energy_meV_per_magnetic_atom": 0}, {"order": "spins opposed in none of the Zr–Zr pairs at 3.08 Å, all at 3.66 Å and 2/3 at 5.66 Å (0.4 μB on only 3/4 of the Zr and no moment on Nb)", "energy_meV_per_magnetic_atom": 22}, {"order": "spins opposed in all of the Nb–Nb pairs at 2.78 Å (no moment on Zr)", "energy_meV_per_magnetic_atom": 44}]}, "structure": {"cell": {"a": 11.28, "c": 5.538}, "sites": [["Zr", "16k", 0.0787, 0.2282, 0], ["Nb", "4b", 0, 0.5, 0.25], ["In", "4a", 0, 0, 0.25], ["In", "8h", 0.1616, 0.6616, 0]], "relaxed_in": "r²SCAN", "starting_structure": "a guess, made by putting other elements into another crystal's structure, and relaxing or resizing it with learned potentials"}, "ground_state": {"method": "r²SCAN", "program": "dft", "energy_above_hull_meV_per_atom": 27}, "notes_on_the_results": {"notes": ["By their coarse meshes of k-points, the list's energies can be several meV off.", "Spins are parallel out to 3.29 Å, and opposed in all of the Zr–Zr pairs at 3.65 Å and in all at 3.85 Å.", "This is the lowest state found from 71 collinear starts. The list's distances and energies, per Zr, are from rougher runs with fewer k-points, on the structure relaxed from parallel spins. With the two compared states relaxed and with the full k-points, this state lies 4.4 meV per Zr below the state that parallel spins led to. Some spins of a parallel start turned over by themselves, so there is no relaxed parallel state to compare with. The list leaves out further states, from +22 up."]}}